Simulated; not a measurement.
{"formula": "Sr3Rh7Si2", "space_group": "R-3m", "property": "orbital make-up of the electronic states", "method": {"name": "r²SCAN, with Löwdin's projections of the states", "program": "our DFT code", "known_error": "In our tests on 61 crystals, our DFT code and VASP agreed within 0.05 eV on a centre and 1 point on a share nine times in ten, but another choice of orbitals often changes a share by 10 to 60% of itself, and typically moves a centre by 0.1 eV, or by 0.3 for an early metal's d and 0.7 for a metal's p."}, "notes": ["Our DFT code projects the states on free atoms' orbitals, made orthogonal by Löwdin's method, and our own script averages over energy, so counts and shares are approximate.", "A shell's centre is the mean energy of the middle 80% of its filled states, over all its element's atoms, and its marks are the means around their 10% and 90% points. Its count includes its share of the bonds, so a formally empty shell has one too.", "Energies are from the Fermi level, and states are counted down to −12 eV, or −17 for Si 3p. A shell may have gaps between its marks, so its centre is a mean and needn't be a level. Weight in a distant band can pull a mark far out, and the centre too.", "Densities of states are of both spins, and are converged to about 5%, except beside narrow peaks and in dips. Those at the Fermi level are averaged over about 0.1 eV, so beside a steep edge they take in its tail.", "The rest of the states lies in shells that aren't named, such as most elements' outer s, or in no orbital, as between the atoms. Most metals' empty p shells aren't projected on, so their neighbours' counts and shares take in part of that weight.", "The empty d shell of Sr is projected on for the shares, and not for the counts.", "The d shell of Sr is wide enough to take in part of the neighbours' states, so its weight at the Fermi level can be too high."], "structure": {"cell": {"a": 5.603, "c": 23.82}, "sites": [["Sr", "3a", 0, 0, 0], ["Sr", "6c", 0, 0, 0.1411], ["Rh", "3b", 0, 0, 0.5], ["Rh", "18h", 0.1634, 0.8366, 0.4063], ["Si", "6c", 0, 0, 0.3324]], "relaxed_in": "r²SCAN", "starting_structure": "a guess, made by putting other elements into another crystal's structure, and relaxing or resizing it with learned potentials"}, "values": {"filled_shells": {"Rh 4d": {"electrons_per_atom": 8.5, "centre_eV": -2.3, "lower_mark_eV": -4.3, "upper_mark_eV": -0.8}, "Si 3p": {"electrons_per_atom": 2.6, "centre_eV": -4.28, "lower_mark_eV": -5.7, "upper_mark_eV": -1.4}}, "states_at_the_fermi_level_per_eV_per_atom": 0.61, "mean_states_per_eV_per_atom_in_ranges_from_the_fermi_level": {"−1.5 to 0 eV": 1.18, "−0.3 to 0 eV": 0.5, "0 to 0.3 eV": 0.62, "0 to 1.5 eV": 0.43}, "shares_at_the_fermi_level_percent": {"Rh 4d": 71, "Sr 4d": 9, "Si 3p": 6, "the rest": 14}, "states_at_the_fermi_level_per_eV_per_atom_of_its_element": {"Sr 4d": 0.23, "Rh 4d": 0.74, "Si 3p": 0.22}}, "ground_state": {"method": "r²SCAN", "program": "our DFT code", "energy_above_hull_meV_per_atom": 0, "magnetic_order": "none"}, "notes_on_the_results": {"notes": ["Within 1.5 eV of the Fermi level the density of states, per eV and atom and averaged over about 0.1 eV, is highest (2.03) at −0.95 eV. Within 1.5 eV of the Fermi level it is lowest (0.28) at +0.75 eV."]}, "run_times": {"this_property": ["Our DFT code, r²SCAN single point with density of states, 2 runs (12 atoms, 8×8×8 k-mesh, 14×14×14 k-mesh for the density of states): 36 to 44 s each on 16 vCPUs (AMD EPYC).", "Of these, the runs added for the analysis of the shells (methods run: r²SCAN) used 9.6 vCPU-minutes.", "Of these, the runs added for the analysis of the Fermi level (methods run: r²SCAN) used 12 vCPU-minutes.", "A calculation may also rest on runs that weren't added for it."]}}